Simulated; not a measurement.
{"property": "segregation of a dopant, solute or vacancy to a planar fault", "host": "SiC", "host_structure": "4H", "fault": "double Shockley stacking fault (6,2) on (0 0 0 1)", "guest": "C on a site of Si, neutral", "series": ["Guests on sites of Si at the double Shockley stacking fault (6,2) on (0 0 0 1) in 4H-SiC"], "definition": "A segregation energy is that of the cell with the guest at a site, less that with it at the reference, 14.2 Å from the fault's middle. A negative one means that the fault binds the guest. The fault's numbers are Zhdanov's, counted towards the Si face. The record is for this charge alone, which needn't be the stable one. The perfect crystal has two unlike sites, and the reference is the lower, which is cubic. Far from the fault the hexagonal one lies 0.044 eV higher in r²SCAN, and that much of such a site's energy isn't the fault's doing.", "method": "r²SCAN in VASP 6.6.1, with plane waves and PAW, in a fixed periodic cell of 288 sites, in which the faults lie 30 Å apart and the guest 10.7 Å from its images. The learned potential PET-MAD, which knows no charge, relaxed 24 starts, with the guest or its neighbours pushed off each site. r²SCAN relaxed every atom, from each ideal site, shaken and without symmetry. It took the PAW files Si and C, and our own optimiser moved the atoms. Any Bader charges are critic2's, on VASP's grid, and any moments are within the PAW spheres. The plane waves had a cutoff of 500 eV, with Gaussian smearing of 0.01 eV, and energies are taken to zero width. The k-mesh was 2×2×1, shifted off Γ. Each final structure was run with and without spin, unless it had closed shells and a gap of over 0.4 eV, and the lower state kept. HSE06 and PBEsol repeated the main sites as single points on r²SCAN's structures, at 500 and 500 eV. The structures were scaled by 1.001 for PBEsol, which brings the pure host to that functional's own volume. HSE06 began from r²SCAN's spin, at the one k-point (¼, ¼, ¼) and with a coarser grid for the orbitals, and its energies add r²SCAN's change from those to its own mesh and grid. There is no spin–orbit coupling, and no vibration or temperature. Neighbours are listed out to 2.30 Å, or to 1.22 times the nearest one's distance if that is more. The clean fault's and the perfect crystal's values are from smaller cells, with their own meshes and cutoffs.", "known_errors": "No segregation energy has been checked against a measurement. Wider or longer cells moved ten guests' energies by 0.003 eV (3%) on average, and at most by 0.019. A search with about three times the starts, and harder shakes, changed one of 32 cases drawn at random by over 0.01 eV: an interstitial H, by 0.08. None of those guests had a lone pair. Any checks and tests that are quoted were made in another program, our DFT code, on like cells. On 33 cases in semiconductors, the two programs' segregation energies differed on average by 0.005 eV (2%) in r²SCAN and 0.004 (2%) in HSE06, and at most by 0.04 of 1.5 eV.", "segregation_energy_on_the_site_nearest_the_fault's_middle_eV": {"r2SCAN": 0.007, "HSE06": 0.008, "PBEsol": 0.013}, "agreement": "A method is within 0.01 of zero, so the sign is unsure. They span 0.006, or 64% of their mean size.", "sites": [{"height_ang": -0.95, "segregation_energy_eV": {"r2SCAN": 0.007, "HSE06": 0.008, "PBEsol": 0.013}, "r2SCAN": {"without_the_guest": {"stacking": "cubic", "neighbours_ang": "3 C at 1.883, 1 C at 1.888"}, "neighbours_ang": "4 C at 1.681", "move_off_the_site_ang": 0.0, "bader_charge_e": 0.1, "gap_on_a_mesh_that_misses_the_band_edges_eV": 2.32}}, {"height_ang": 1.57, "segregation_energy_eV": {"r2SCAN": 0.008, "HSE06": 0.01, "PBEsol": 0.014}, "r2SCAN": {"without_the_guest": {"stacking": "cubic", "neighbours_ang": "3 C at 1.883, 1 C at 1.888"}, "neighbours_ang": "4 C at 1.681", "move_off_the_site_ang": 0.0, "bader_charge_e": 0.1, "gap_on_a_mesh_that_misses_the_band_edges_eV": 2.33}}, {"height_ang": -3.46, "segregation_energy_eV": {"r2SCAN": 0.009}, "r2SCAN": {"without_the_guest": {"stacking": "cubic", "neighbours_ang": "3 C at 1.883, 1 C at 1.888"}, "neighbours_ang": "4 C at 1.681", "move_off_the_site_ang": 0.0, "bader_charge_e": 0.1, "gap_on_a_mesh_that_misses_the_band_edges_eV": 2.31}}, {"height_ang": 4.08, "segregation_energy_eV": {"r2SCAN": 0.017}, "r2SCAN": {"without_the_guest": {"stacking": "cubic", "neighbours_ang": "4 C at 1.884"}, "neighbours_ang": "4 C at 1.680", "move_off_the_site_ang": 0.0, "bader_charge_e": 0.1, "gap_on_a_mesh_that_misses_the_band_edges_eV": 2.32}}, {"height_ang": -13.53, "segregation_energy_eV": {"r2SCAN": 0.044}, "r2SCAN": {"without_the_guest": {"stacking": "hexagonal", "neighbours_ang": "3 C at 1.885, 1 C at 1.892"}, "neighbours_ang": "3 C at 1.679, 1 C at 1.697", "move_off_the_site_ang": 0.01, "bader_charge_e": 0.1, "gap_on_a_mesh_that_misses_the_band_edges_eV": 2.29}}, {"height_ang": 14.15, "role": "the reference", "stands_at_eV": 0.0, "r2SCAN": {"without_the_guest": {"stacking": "cubic", "neighbours_ang": "4 C at 1.883"}, "neighbours_ang": "4 C at 1.677", "move_off_the_site_ang": 0.01, "bader_charge_e": 0.1, "gap_on_a_mesh_that_misses_the_band_edges_eV": 2.3}}], "relaxation_volume_at_the_reference_from_the_cell's_pressure_r2SCAN_ang3": -9.7, "clean_fault_r2SCAN": {"energy_mJ_per_m2": -1.0, "expansion_along_the_normal_ang": -0.014, "volume_for_each_site_ang3": 10.31}, "perfect_crystal_r2SCAN": {"space_group": "P6_3mc (186)", "unstrained_cell_to_which_the_indices_refer": {"a_ang": 3.076, "b_ang": 3.076, "c_ang": 10.071, "alpha": 90.0, "beta": 90.0, "gamma": 120.0}, "bulk_modulus_at_fixed_shape_and_sites_GPa": 228, "unstrained_gap_on_its_own_denser_mesh_eV": 2.61}, "structures_r2SCAN": {"about": "The atoms are those nearest the guest, in Å from it, with z along the fault's normal.", "cell_ang": [[9.228, -5.328, 0.0], [0.0, 10.655, 0.0], [-1.538, 0.888, 30.199]], "at_a_height_of_-0.95_ang": ["C 0.000 0.000 0.000", "C 0.000 0.000 1.679", "C 1.374 -0.792 -0.559", "C -1.373 -0.793 -0.559", "C 0.001 1.586 -0.559", "Si 1.523 0.879 2.458", "Si 0.000 -1.758 2.458", "Si -1.522 0.879 2.458", "Si 1.503 -0.867 -2.478", "Si -1.502 -0.868 -2.478", "Si 0.000 1.735 -2.478", "Si -1.502 -2.629 0.007", "Si 1.503 -2.629 0.007", "Si -3.028 0.013 0.007", "Si -1.525 2.615 0.007", "Si 1.526 2.616 0.007", "Si 3.029 0.014 0.007"], "at_the_reference": ["C 0.000 0.000 0.000", "C -1.368 -0.790 -0.562", "C 0.000 0.000 1.677", "C 1.368 -0.790 -0.562", "C 0.000 1.580 -0.562", "Si 1.522 0.879 2.459", "Si 0.000 -1.758 2.459", "Si -1.523 0.879 2.459", "Si 3.027 0.015 0.002", "Si 1.501 -2.629 0.002", "Si 1.526 2.615 0.002", "Si -1.501 -2.629 0.002", "Si -3.028 0.015 0.002", "Si -1.526 2.615 0.002", "Si 1.502 -0.867 -2.489", "Si -1.503 -0.867 -2.488", "Si -0.001 1.735 -2.488", "C 0.000 0.000 -3.174"]}, "run_times": ["r²SCAN relaxation of the perfect crystal, in VASP (8 atoms): 614 s on 16 vCPUs (AMD EPYC).", "r²SCAN relaxation of a fault, with single points of it and of the perfect crystal, in VASP (24 atoms): 540 s on 32 vCPUs (AMD EPYC).", "a search of a guest's sites and forms on the learned potential PET-MAD (288 atoms): 162 s on 16 vCPUs (AMD EPYC).", "r²SCAN runs of the wide cell without a guest, in VASP, 2 runs (288 atoms): 860 to 5,371 s each on 32 vCPUs (AMD EPYC, Intel Xeon).", "r²SCAN relaxation and single point of a guest at one site, in VASP, 6 runs (288 atoms): 2,827 to 5,420 s each on 32 vCPUs (AMD EPYC, Intel Xeon).", "HSE06 single points on r²SCAN's structures, in VASP, 3 runs (288 atoms): 2,914 to 3,567 s each on 32 vCPUs (AMD EPYC).", "PBEsol search for the perfect crystal's volume, in VASP (8 atoms): 41 s on 16 vCPUs (AMD EPYC).", "PBEsol single points on r²SCAN's structures, in VASP, 3 runs (288 atoms): 373 to 496 s each on 32 vCPUs (AMD EPYC)."]}